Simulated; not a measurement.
{"material": "Pm-3m SrTiO₃(110) on F-43m InSb(110)", "family": "junctions of semiconductors and insulators", "design": {"substrate": "InSb", "film": "SrTiO3", "fit": 1}, "method": "One abrupt interface between two stoichiometric slabs in vacuum, at 0 K, with the film strained to the substrate. Indices are on the axes of each space group's standard setting. Each crystal was relaxed beforehand in r²SCAN+rVV10 in VASP. The learned potential PET-MAD ranked its faces and endings, and with D3 chose the arrangement, and but for magnetic metals and some other magnets set the film's thinning and inner displacements and each slab's far face, which DFT holds as they are. r²SCAN+rVV10 in our DFT code (PAW, 480 eV, dipole correction) relaxed up to 6 Å on each side of the interface, and the same atoms of each slab alone, for up to three pairs of endings. The values are those of the pair with the highest work of separation less the cost of its two cuts, which is the potential's less what the bare slabs gain in DFT. Band edges are those of the unstrained bulk crystals in HSE06, plus any spin–orbit shift from r²SCAN in VASP, lined up by the atoms' potentials in each slab's middle, and followed to the interface along any field there.", "check_against_measurements": {"summary": "The valence offsets were compared with published measurements on 103 pairs, whatever face was measured, and the conduction offsets on 40, many of them derived from measured gaps. They were 0.91 and 0.93 eV off (root mean square). Half of the valence offsets were within 0.38 eV, but 19 missed by over 1 eV, and the worst by 3.9 eV. Sorted afterwards, those with a face that is said to be made neutral by a partly filled plane, or with a warning of a field, did no better than predicting no change, and those with a gap of over 6 eV were about 1.2 eV off. The work and the dipole are unchecked. About a fifth of the library was added after this comparison: most of its magnets, ordered alloys and semimetals, every crystal of over 24 atoms, and those with Pr, Nd or a noble gas.", "properties": {"valence offset": {"bar": "missed, with a mean error in a change of 0.92 eV, against a bar of 0.35 and 1.76 for predicting no change", "least_change_taken_as_resolved": "0.95 eV"}, "conduction offset": {"bar": "missed, with a mean error in a change of 0.70 eV, against a bar of 0.35 and 1.42 for predicting no change", "least_change_taken_as_resolved": "0.95 eV"}}}, "known_limit": "Our DFT code often warns that a k-mesh, which is shifted off Γ, lacks the crystal's symmetry. For 107 bulk crystals with that warning, the HSE06 gaps were within 0.1 eV of VASP's. Its effect on the slabs is untested.", "warnings": ["Nothing tests how far the two crystals would react in time, or whether this interface could be grown. Other faces, endings or oxygen contents can give very different values."], "caution": "Some of these results are doubtful; see the notes after them.", "substrate": {"formula": "InSb", "space_group": "F-43m", "lattice_lengths_A": [6.528, 6.528, 6.528], "face": "(110)", "cells_in_the_ending": 1, "outer_planes_before_relaxing": "InSb, InSb at 2.3 Å", "on_the_relaxed_bare_face": "each element's outermost atom lies at a depth of 0.0 Å for Sb and 0.8 Å for In", "hse06_gap_eV": 0.09, "r2scan_rvv10_gap_without_spin_orbit_coupling_eV": 0.09, "spin_orbit_coupling_included": true, "bare_ionisation_energy_eV": 4.61, "bare_electron_affinity_eV": 4.52}, "film": {"formula": "SrTiO3", "space_group": "Pm-3m", "lattice_lengths_A": [3.902, 3.902, 3.902], "face": "(110)", "cells_in_the_ending": 1, "outer_planes_before_relaxing": "O, SrTiO at 1.4 Å, O₂ at 2.8 Å (the cut goes through a plane of O₂, and leaves it partly filled, with O)", "on_the_relaxed_bare_face": "each element's outermost atom lies at a depth of 0.0 Å for O, 1.0 Å for Ti and 1.1 Å for Sr", "note": "The lattice lengths are the unstrained crystal's, and the bare levels the strained film's.", "hse06_gap_eV": 3.34, "r2scan_rvv10_gap_without_spin_orbit_coupling_eV": 2.27, "spin_orbit_coupling_included": true, "bare_ionisation_energy_eV": 7.54, "bare_electron_affinity_eV": 4.21}, "fit": "3 cells of SrTiO₃(110) on 2 of InSb(110), with [1-11] along [001], in 60.3 Å² and 145 atoms; the film is strained by −3.4% and −3.4% in the plane and +2.3% along its normal", "values": {"valence_offset_eV": -2.45, "conduction_offset_eV": 0.79, "work_of_separation_J_per_m2": 0.35, "shortest_distance_across_A": 2.01, "interface_dipole_eV": 0.48, "alignment": "straddling (type I), with the lower conduction edge in InSb and the higher valence edge in InSb"}, "standard_errors": {"valence_offset_eV": 0.06, "conduction_offset_eV": 0.06, "interface_dipole_eV": 0.06}, "definitions": {"valence_offset_eV": "The film's valence edge less the substrate's.", "conduction_offset_eV": "The film's conduction edge less the substrate's.", "work_of_separation_J_per_m2": "The energy to part the interface into two relaxed slabs, with the film still strained.", "shortest_distance_across_A": "The shortest distance between an atom of the substrate and one of the film.", "interface_dipole_eV": "How far joining raises the film's levels against the substrate's, from where a common vacuum level puts them.", "standard_errors": "Rough allowances for tied endings, a field in a slab, charge in r²SCAN's bands or a semimetal's gap on the k-mesh. They aren't statistical, and leave out the method's own error."}, "search": ["the learned potential PET-MAD, with D3's dispersion, relaxed 32 placings, and has a work of separation of 0.60 J/m² for this one", "InSb ends, before relaxing and in one cell of its face, in InSb, InSb at 2.3 Å", "SrTiO₃ ends, before relaxing and in one cell of its face, in O, SrTiO at 1.4 Å, O₂ at 2.8 Å (the cut goes through a plane of O₂, and leaves it partly filled, with O)"], "other_endings": [], "bonding": "shortest distance across 2.01 Å (O–Sb, the film's atom first); contacts within 1.17 times their covalent radii and 0.7 Å of both atoms' shortest: O–Sb 1.7 per nm² at 2.01 Å, O–In 3.3 per nm² at 2.12–2.15 Å, Ti–Sb 1.7 per nm² at 3.17 Å, Sr–Sb 1.7 per nm² at 3.58 Å", "structure": {"cell_A": [[0.0, 6.528, 0.0], [-9.231, 0.0, 0.0], [0.0, 0.0, 56.0]], "symbols": "In Sb In Sb In Sb In Sb In Sb In Sb In Sb In Sb In Sb In Sb In Sb In Sb In Sb In Sb In Sb In Sb In Sb In Sb In Sb In Sb O Sr Ti O O O Sr Ti O O O Sr Ti O O O Sr Ti O O O Sr Ti O O O Sr Ti O O O Sr Ti O O O Sr Ti O O O Sr Ti O O O Sr Ti O O O Sr Ti O O O Sr Ti O O O Sr Ti O O O Sr Ti O O O Sr Ti O O O Sr Ti O O O Sr Ti O O O Sr Ti O O O Sr Ti O O O Sr Ti O O O Sr Ti O O", "substrate_atoms": 40, "positions_from_the_learned_potential_A": [[-2.31, 3.73, 7.83], [-4.62, 5.1, 7.01], [-4.61, 6.47, 9.52], [-2.3, 1.58, 9.61], [-2.31, 3.26, 11.88], [-4.62, 4.9, 11.88], [-4.62, 0.0, 14.19], [-2.31, 1.63, 14.19], [-2.31, 3.26, 16.5], [-4.62, 4.9, 16.5], [-4.62, 0.0, 18.81], [-2.31, 1.63, 18.81], [-2.31, 3.26, 21.11], [-4.62, 4.9, 21.11], [-4.62, 0.0, 23.42], [-2.31, 1.63, 23.42], [-2.32, 3.28, 25.67], [-4.65, 4.8, 25.61], [-4.23, 6.31, 27.86], [-2.43, 1.97, 28.17], [-6.93, 3.73, 7.83], [-9.23, 5.1, 7.01], [-9.22, 6.47, 9.52], [-6.92, 1.58, 9.61], [-6.92, 3.26, 11.88], [0.0, 4.9, 11.88], [0.0, 0.0, 14.19], [-6.92, 1.63, 14.19], [-6.92, 3.26, 16.5], [0.0, 4.9, 16.5], [0.0, 0.0, 18.81], [-6.92, 1.63, 18.81], [-6.92, 3.26, 21.11], [0.0, 4.9, 21.11], [0.0, 0.0, 23.42], [-6.92, 1.63, 23.42], [-6.96, 3.22, 25.77], [-0.02, 4.9, 25.78], [-0.19, 0.31, 27.82], [-6.76, 1.36, 27.95], [-6.64, 2.08, 48.99], [-7.58, 0.14, 47.82], [-7.46, 3.24, 47.98], [-6.19, 4.7, 48.19], [-8.43, 4.61, 46.55], [-6.92, 2.48, 46.41], [-6.07, 4.53, 45.04], [-9.12, 5.59, 45.1], [-7.63, 0.22, 45.09], [-6.85, 2.38, 43.67], [-8.39, 4.55, 43.67], [-7.62, 0.2, 42.26], [-7.62, 3.46, 42.26], [-6.08, 4.55, 42.26], [-8.39, 4.55, 40.85], [-6.85, 2.38, 40.85], [-6.08, 4.55, 39.44], [-9.16, 5.64, 39.44], [-7.62, 0.2, 39.44], [-6.85, 2.38, 38.03], [-8.39, 4.55, 38.03], [-7.62, 0.2, 36.62], [-7.62, 3.46, 36.62], [-6.08, 4.55, 36.62], [-8.4, 4.52, 35.13], [-6.83, 2.36, 35.2], [-6.08, 4.54, 33.89], [-9.17, 5.64, 33.8], [-7.59, 0.17, 33.75], [-6.96, 2.49, 32.45], [-8.54, 4.6, 32.24], [-7.65, 0.23, 31.14], [-7.6, 3.4, 31.05], [-6.29, 4.74, 30.79], [-6.67, 2.22, 29.78], [-0.49, 6.43, 48.99], [-1.42, 4.49, 47.82], [-1.31, 1.07, 47.98], [-0.03, 2.53, 48.19], [-2.28, 2.44, 46.55], [-0.76, 0.3, 46.41], [-9.14, 2.35, 45.04], [-2.97, 3.41, 45.1], [-1.48, 4.57, 45.09], [-0.69, 0.2, 43.67], [-2.23, 2.38, 43.67], [-1.46, 4.55, 42.26], [-1.46, 1.29, 42.26], [-9.16, 2.38, 42.26], [-2.23, 2.38, 40.85], [-0.69, 0.2, 40.85], [-9.16, 2.38, 39.44], [-3.0, 3.46, 39.44], [-1.46, 4.55, 39.44], [-0.69, 0.2, 38.03], [-2.23, 2.38, 38.03], [-1.46, 4.55, 36.62], [-1.46, 1.29, 36.62], [-9.16, 2.38, 36.62], [-2.21, 2.37, 35.12], [-0.67, 0.19, 35.21], [-9.17, 2.39, 33.87], [-2.98, 3.43, 33.78], [-1.53, 4.64, 33.7], [-0.68, 0.4, 32.48], [-2.24, 2.5, 32.24], [-1.58, 4.51, 30.89], [-1.38, 1.18, 30.96], [-0.01, 2.54, 30.65], [-0.48, 6.38, 29.9], [-3.57, 4.26, 48.99], [-4.5, 2.31, 47.82], [-4.39, 5.42, 47.98], [-3.11, 0.35, 48.19], [-5.35, 0.26, 46.55], [-3.84, 4.65, 46.41], [-2.99, 0.18, 45.04], [-6.05, 1.23, 45.1], [-4.56, 2.4, 45.09], [-3.77, 4.55, 43.67], [-5.31, 0.2, 43.67], [-4.54, 2.38, 42.26], [-4.54, 5.64, 42.26], [-3.0, 0.2, 42.26], [-5.31, 0.2, 40.85], [-3.77, 4.55, 40.85], [-3.0, 0.2, 39.44], [-6.08, 1.29, 39.44], [-4.54, 2.38, 39.44], [-3.77, 4.55, 38.03], [-5.31, 0.2, 38.03], [-4.54, 2.38, 36.62], [-4.54, 5.64, 36.62], [-3.0, 0.2, 36.62], [-5.28, 0.19, 35.13], [-3.78, 4.53, 35.17], [-2.99, 0.21, 33.8], [-6.06, 1.27, 33.83], [-4.55, 2.38, 33.71], [-3.91, 4.55, 32.33], [-5.39, 0.34, 32.22], [-4.52, 2.4, 30.98], [-4.56, 5.59, 31.03], [-3.05, 0.31, 31.03], [-3.9, 4.9, 29.48]], "relaxed_positions_A": [[-2.31, 3.73, 7.83], [-4.62, 5.1, 7.01], [-4.61, 6.47, 9.52], [-2.3, 1.58, 9.61], [-2.31, 3.26, 11.88], [-4.62, 4.9, 11.88], [-4.62, 0.0, 14.19], [-2.31, 1.63, 14.19], [-2.31, 3.26, 16.5], [-4.62, 4.9, 16.5], [-4.62, 0.0, 18.81], [-2.31, 1.63, 18.81], [-2.31, 3.26, 21.11], [-4.62, 4.9, 21.11], [-4.62, 0.0, 23.42], [-2.31, 1.63, 23.42], [-2.32, 3.29, 25.66], [-4.66, 4.83, 25.63], [-4.12, 6.23, 27.95], [-2.47, 1.99, 28.12], [-6.93, 3.73, 7.83], [-9.23, 5.1, 7.01], [-9.22, 6.47, 9.52], [-6.92, 1.58, 9.61], [-6.92, 3.26, 11.88], [0.0, 4.9, 11.88], [0.0, 0.0, 14.19], [-6.92, 1.63, 14.19], [-6.92, 3.26, 16.5], [0.0, 4.9, 16.5], [0.0, 0.0, 18.81], [-6.92, 1.63, 18.81], [-6.92, 3.26, 21.11], [0.0, 4.9, 21.11], [0.0, 0.0, 23.42], [-6.92, 1.63, 23.42], [-6.98, 3.21, 25.8], [-0.02, 4.94, 25.81], [-0.2, 0.39, 27.86], [-6.7, 1.3, 27.96], [-6.65, 2.09, 49.02], [-7.58, 0.14, 47.86], [-7.47, 3.25, 48.01], [-6.19, 4.71, 48.23], [-8.44, 4.62, 46.58], [-6.92, 2.48, 46.44], [-6.07, 4.53, 45.07], [-9.13, 5.59, 45.13], [-7.64, 0.22, 45.13], [-6.85, 2.38, 43.71], [-8.39, 4.55, 43.71], [-7.62, 0.2, 42.3], [-7.62, 3.47, 42.3], [-6.08, 4.55, 42.3], [-8.39, 4.55, 40.89], [-6.85, 2.38, 40.89], [-6.08, 4.55, 39.47], [-9.16, 5.64, 39.47], [-7.62, 0.2, 39.47], [-6.85, 2.38, 38.06], [-8.39, 4.55, 38.06], [-7.62, 0.2, 36.65], [-7.62, 3.47, 36.65], [-6.08, 4.55, 36.65], [-8.4, 4.52, 35.16], [-6.83, 2.36, 35.22], [-6.09, 4.55, 33.92], [-9.18, 5.65, 33.84], [-7.61, 0.18, 33.75], [-6.94, 2.49, 32.43], [-8.5, 4.59, 32.24], [-7.65, 0.23, 31.16], [-7.61, 3.42, 31.05], [-6.28, 4.74, 30.73], [-6.66, 2.18, 29.76], [-0.5, 6.44, 49.02], [-1.43, 4.49, 47.86], [-1.31, 1.07, 48.01], [-0.04, 2.53, 48.23], [-2.28, 2.44, 46.58], [-0.77, 0.31, 46.44], [-9.15, 2.36, 45.07], [-2.97, 3.41, 45.13], [-1.48, 4.58, 45.13], [-0.7, 0.2, 43.71], [-2.24, 2.38, 43.71], [-1.47, 4.55, 42.3], [-1.47, 1.29, 42.3], [-9.16, 2.38, 42.3], [-2.24, 2.38, 40.89], [-0.7, 0.2, 40.89], [-9.16, 2.38, 39.47], [-3.01, 3.47, 39.47], [-1.47, 4.55, 39.47], [-0.7, 0.2, 38.06], [-2.24, 2.38, 38.06], [-1.47, 4.55, 36.65], [-1.47, 1.29, 36.65], [-9.16, 2.38, 36.65], [-2.22, 2.37, 35.15], [-0.68, 0.19, 35.24], [-9.18, 2.4, 33.89], [-2.99, 3.45, 33.82], [-1.53, 4.63, 33.69], [-0.69, 0.39, 32.47], [-2.22, 2.49, 32.24], [-1.55, 4.54, 30.96], [-1.4, 1.21, 31.0], [-0.01, 2.55, 30.63], [-0.47, 6.39, 29.89], [-3.57, 4.26, 49.02], [-4.5, 2.32, 47.86], [-4.39, 5.42, 48.01], [-3.11, 0.35, 48.23], [-5.36, 0.26, 46.58], [-3.85, 4.66, 46.44], [-2.99, 0.18, 45.07], [-6.05, 1.24, 45.13], [-4.56, 2.4, 45.13], [-3.78, 4.55, 43.71], [-5.32, 0.2, 43.71], [-4.55, 2.38, 42.3], [-4.55, 5.64, 42.3], [-3.01, 0.2, 42.3], [-5.32, 0.2, 40.89], [-3.78, 4.55, 40.89], [-3.01, 0.2, 39.47], [-6.08, 1.29, 39.47], [-4.55, 2.38, 39.47], [-3.78, 4.55, 38.06], [-5.32, 0.2, 38.06], [-4.55, 2.38, 36.65], [-4.55, 5.64, 36.65], [-3.01, 0.2, 36.65], [-5.29, 0.19, 35.16], [-3.78, 4.53, 35.2], [-3.01, 0.22, 33.82], [-6.07, 1.28, 33.85], [-4.54, 2.38, 33.7], [-3.92, 4.57, 32.37], [-5.39, 0.31, 32.24], [-4.53, 2.41, 31.02], [-4.56, 5.58, 31.03], [-3.06, 0.32, 30.99], [-3.81, 4.8, 29.53]], "largest_force_eV_per_A": 0.032}, "notes_on_the_results": {"warnings": ["r²SCAN inverts InSb's bands, at least with spin–orbit coupling, so its shifts are those of its p and s levels at Γ, which were told apart once beforehand. Its edges are less sure for that.", "The slab of SrTiO₃ carries a field, by which its levels are put 0.36 eV lower at the interface than in its middle. The values are less sure for that.", "In the slab of SrTiO₃, the elements' potentials have shifted from the bulk's by amounts that differ by 0.37 eV, and their mean places its edges.", "SrTiO₃'s bare levels, and so the dipole, are those of its partly filled plane, and may be far from a real surface's. So may the line-up, where the crystals hardly bond.", "The joined cell has next to no gap in r²SCAN, so the offsets depend on how the states there are filled."]}, "run_times": ["structure search with the learned potential PET-MAD and D3 (145 atoms): 312 s on 16 vCPUs (AMD EPYC).", "r²SCAN+rVV10 potentials and edges of a bulk crystal in our DFT code, 2 runs (2 to 5 atoms): 4 to 5 s each on 16 vCPUs (AMD EPYC).", "HSE06 band edges of a bulk crystal in our DFT code, 2 runs (2 to 5 atoms): 5 to 6 s each on 16 vCPUs (AMD EPYC, Intel Xeon).", "r²SCAN+rVV10 relaxation of a slab in our DFT code, 3 runs (40 to 145 atoms): 65 to 679 s each on 16 vCPUs (Intel Xeon).", "r²SCAN+rVV10 single point of a slab in our DFT code, 3 runs (40 to 145 atoms): 25 to 233 s each on 16 vCPUs (Intel Xeon)."]}